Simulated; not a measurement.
{"series": "The cleavage of hcp crystals on (0 0 0 1), with C between sites, 1 in 4 cells", "what_changes": "the crystal", "about": "These values are gathered from the members' own records, and the series may have further members that aren't given here. A pair of members is compared in the methods that have both. The methods disagree on it if two put it in opposite orders, each by more than any stated margin, and it's otherwise too close to tell if one is within that margin. Signs are counted likewise. A percentage is null where the mean size is within the margin. Agreement between methods doesn't show that they're right.", "quantities": [{"quantity": "the change in the relaxed work of separation, in eV for each guest", "methods_and_checks": [{"for": ["Co"], "about": "The work of separation is the energy to part the crystal at a cut, per unit area, and so is the sum of the two new faces' energies. The rigid one moves the two sides apart with no atom relaxed, and the traction is its slope with the opening. The relaxed work's change for each guest is the guest's energy on the new face less that in the crystal, which is the segregation energy in Rice and Wang's theory of embrittlement. A negative one weakens the crystal. The number of guests is fixed, as in a fast fracture, and every cell is neutral. PBEsol relaxed a member in VASP 6.6.1 (a patched build), and any other functional is a single point on its structures, strained to its own lattice but for HSE06 and r²SCAN+rVV10. Values of this sort haven't been checked against measurements."}, {"for": ["Ru"], "about": "The work of separation is the energy to part the crystal at a cut, per unit area, and so is the sum of the two new faces' energies. The rigid one moves the two sides apart with no atom relaxed, and the traction is its slope with the opening. The relaxed work's change for each guest is the guest's energy on the new face less that in the crystal, which is the segregation energy in Rice and Wang's theory of embrittlement. A negative one weakens the crystal. The number of guests is fixed, as in a fast fracture, and every cell is neutral. r²SCAN relaxed a member in VASP 6.6.1 (a patched build), and any other functional is a single point on its structures, strained to its own lattice but for HSE06 and r²SCAN+rVV10. Values of this sort haven't been checked against measurements."}], "members": [{"member": "Co", "PBEsol": 0.09, "r2SCAN": 0.17, "RPBE": 0.05, "r2SCAN+rVV10": 0.19}, {"member": "Ru", "r2SCAN": -1.71, "PBEsol": -1.57, "RPBE": -1.55, "r2SCAN+rVV10": -1.68}], "agreement": {"margin": 0.03, "all methods": {"on_each_member's_sign": {"agree": 2, "disagree": 0}, "on_each_pair's_order": {"agree": 1, "disagree": 0}}, "r2SCAN against PBEsol": {"on_each_member's_sign": {"agree": 2, "disagree": 0}, "on_each_pair's_order": {"agree": 1, "disagree": 0}, "mean_difference": -0.03, "mean_absolute_difference_as_percent_of_the_mean_size": 13.3, "mean_absolute_difference_in_changes_between_members_as_percent_of_their_mean_size": 13.3}, "RPBE against PBEsol": {"on_each_member's_sign": {"agree": 2, "disagree": 0}, "on_each_pair's_order": {"agree": 1, "disagree": 0}, "mean_difference": -0.01, "mean_absolute_difference_as_percent_of_the_mean_size": 3.6, "mean_absolute_difference_in_changes_between_members_as_percent_of_their_mean_size": 3.6}, "r2SCAN+rVV10 against PBEsol": {"on_each_member's_sign": {"agree": 2, "disagree": 0}, "on_each_pair's_order": {"agree": 1, "disagree": 0}, "mean_difference": -0.005, "mean_absolute_difference_as_percent_of_the_mean_size": 12.7, "mean_absolute_difference_in_changes_between_members_as_percent_of_their_mean_size": 12.7}}}, {"quantity": "the change in the peak of the rigid traction, in per cent", "methods_and_checks": [{"for": ["Co"], "about": "The work of separation is the energy to part the crystal at a cut, per unit area, and so is the sum of the two new faces' energies. The rigid one moves the two sides apart with no atom relaxed, and the traction is its slope with the opening. The relaxed work's change for each guest is the guest's energy on the new face less that in the crystal, which is the segregation energy in Rice and Wang's theory of embrittlement. A negative one weakens the crystal. The number of guests is fixed, as in a fast fracture, and every cell is neutral. PBEsol relaxed a member in VASP 6.6.1 (a patched build), and any other functional is a single point on its structures, strained to its own lattice but for HSE06 and r²SCAN+rVV10. Values of this sort haven't been checked against measurements."}, {"for": ["Ru"], "about": "The work of separation is the energy to part the crystal at a cut, per unit area, and so is the sum of the two new faces' energies. The rigid one moves the two sides apart with no atom relaxed, and the traction is its slope with the opening. The relaxed work's change for each guest is the guest's energy on the new face less that in the crystal, which is the segregation energy in Rice and Wang's theory of embrittlement. A negative one weakens the crystal. The number of guests is fixed, as in a fast fracture, and every cell is neutral. r²SCAN relaxed a member in VASP 6.6.1 (a patched build), and any other functional is a single point on its structures, strained to its own lattice but for HSE06 and r²SCAN+rVV10. Values of this sort haven't been checked against measurements."}], "members": [{"member": "Co", "PBEsol": 17.5, "r2SCAN": 8.1, "RPBE": 18.9, "r2SCAN+rVV10": 7.5}, {"member": "Ru", "r2SCAN": 2.0, "PBEsol": 4.7, "RPBE": 5.0, "r2SCAN+rVV10": 1.8}], "agreement": {"margin": 1.0, "all methods": {"on_each_member's_sign": {"agree": 2, "disagree": 0}, "on_each_pair's_order": {"agree": 1, "disagree": 0}}, "r2SCAN against PBEsol": {"on_each_member's_sign": {"agree": 2, "disagree": 0}, "on_each_pair's_order": {"agree": 1, "disagree": 0}, "mean_difference": -6.05, "mean_absolute_difference_as_percent_of_the_mean_size": 54.5, "mean_absolute_difference_in_changes_between_members_as_percent_of_their_mean_size": 52.3}, "RPBE against PBEsol": {"on_each_member's_sign": {"agree": 2, "disagree": 0}, "on_each_pair's_order": {"agree": 1, "disagree": 0}, "mean_difference": 0.85, "mean_absolute_difference_as_percent_of_the_mean_size": 7.7, "mean_absolute_difference_in_changes_between_members_as_percent_of_their_mean_size": 8.6}, "r2SCAN+rVV10 against PBEsol": {"on_each_member's_sign": {"agree": 2, "disagree": 0}, "on_each_pair's_order": {"agree": 1, "disagree": 0}, "mean_difference": -6.45, "mean_absolute_difference_as_percent_of_the_mean_size": 58.1, "mean_absolute_difference_in_changes_between_members_as_percent_of_their_mean_size": 55.5}}}]}